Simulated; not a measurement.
{"material": "Cm AlGa₃N₄(010) [wurtzite (11-20)] on P-4m2 Ga₂AsP(100) [zincblende (110)]", "family": "junctions of semiconductors and insulators", "design": {"substrate": "Ga2AsP", "film": "AlGa3N4", "fit": 1}, "method": "One abrupt interface between two stoichiometric slabs in vacuum, at 0 K, with the film strained to the substrate. Indices are on the axes of each space group's standard setting. Each crystal was relaxed beforehand in r²SCAN+rVV10 in VASP. The learned potential PET-MAD ranked its faces and endings, and with D3 chose the arrangement, and but for magnetic metals and some other magnets set the film's thinning and inner displacements and each slab's far face, which DFT holds as they are. r²SCAN+rVV10 in our DFT code (PAW, 480 eV, dipole correction) relaxed up to 6 Å on each side of the interface, and the same atoms of each slab alone, for up to three pairs of endings. The values are those of the pair with the highest work of separation less the cost of its two cuts, which is the potential's less what the bare slabs gain in DFT. Band edges are those of the unstrained bulk crystals in HSE06, plus any spin–orbit shift from r²SCAN in VASP, lined up by the atoms' potentials in each slab's middle, and followed to the interface along any field there.", "check_against_measurements": {"summary": "The valence offsets were compared with published measurements on 103 pairs, whatever face was measured, and the conduction offsets on 40, many of them derived from measured gaps. They were 0.91 and 0.93 eV off (root mean square). Half of the valence offsets were within 0.38 eV, but 19 missed by over 1 eV, and the worst by 3.9 eV. Sorted afterwards, those with a face that is said to be made neutral by a partly filled plane, or with a warning of a field, did no better than predicting no change, and those with a gap of over 6 eV were about 1.2 eV off. The work and the dipole are unchecked. About a fifth of the library was added after this comparison: most of its magnets, ordered alloys and semimetals, every crystal of over 24 atoms, and those with Pr, Nd or a noble gas.", "properties": {"valence offset": {"bar": "missed, with a mean error in a change of 0.92 eV, against a bar of 0.35 and 1.76 for predicting no change", "least_change_taken_as_resolved": "0.95 eV"}, "conduction offset": {"bar": "missed, with a mean error in a change of 0.70 eV, against a bar of 0.35 and 1.42 for predicting no change", "least_change_taken_as_resolved": "0.95 eV"}}}, "known_limit": "Our DFT code often warns that a k-mesh, which is shifted off Γ, lacks the crystal's symmetry. For 107 bulk crystals with that warning, the HSE06 gaps were within 0.1 eV of VASP's. Its effect on the slabs is untested.", "warnings": ["Under this face, Ga₂AsP's ordered cell has planes with unlike shares of As and P, where a random alloy's are alike. So its bare levels and the values belong to this ordering and ending, and needn't be the alloy's.", "Ga₂AsP is a small ordered cell, which stands for a crystal whose mixed atoms are usually disordered. Its gap and band edges may differ from a random one's by a few tenths of an eV.", "AlGa₃N₄ is a small ordered cell, which stands for a crystal whose mixed atoms are usually disordered. Its gap and band edges may differ from a random one's by a few tenths of an eV.", "Nothing tests how far the two crystals would react in time, or whether this interface could be grown. Other faces, endings or oxygen contents can give very different values."], "caution": "Some of these results are doubtful; see the notes after them.", "substrate": {"formula": "Ga2AsP", "space_group": "P-4m2", "lattice_lengths_A": [3.912, 3.912, 5.561], "face": "(100)", "cells_in_the_ending": 1, "outer_planes_before_relaxing": "GaP, GaAs at 2.0 Å", "on_the_relaxed_bare_face": "each element's outermost atom lies at a depth of 0.0 Å for P, 0.5 Å for Ga and 2.1 Å for As", "hse06_gap_eV": 1.76, "r2scan_rvv10_gap_without_spin_orbit_coupling_eV": 1.45, "spin_orbit_coupling_included": true, "bare_ionisation_energy_eV": 5.4, "bare_electron_affinity_eV": 3.64}, "film": {"formula": "AlGa3N4", "space_group": "Cm", "lattice_lengths_A": [11.642, 3.161, 5.475], "face": "(010)", "cells_in_the_ending": 1, "outer_planes_before_relaxing": "AlGa₃N₄, AlGa₃N₄ at 1.6 Å", "on_the_relaxed_bare_face": "each element's outermost atom lies at a depth of 0.0 Å for N, 0.2 Å for Ga and 0.3 Å for Al", "note": "The lattice lengths are the unstrained crystal's, and the bare levels the strained film's.", "hse06_gap_eV": 3.73, "r2scan_rvv10_gap_without_spin_orbit_coupling_eV": 2.87, "spin_orbit_coupling_included": true, "bare_ionisation_energy_eV": 6.61, "bare_electron_affinity_eV": 2.88}, "fit": "2 cells of AlGa₃N₄(010) on 5 of Ga₂AsP(100), with [001] along [001], in 108.8 Å² and 312 atoms; the film is strained by +1.6% and −4.8% in the plane and +0.9% along its normal", "values": {"valence_offset_eV": -1.7, "conduction_offset_eV": 0.27, "work_of_separation_J_per_m2": 1.37, "shortest_distance_across_A": 1.79, "interface_dipole_eV": -0.49, "alignment": "straddling (type I), with the lower conduction edge in Ga₂AsP and the higher valence edge in Ga₂AsP"}, "standard_errors": {}, "definitions": {"valence_offset_eV": "The film's valence edge less the substrate's.", "conduction_offset_eV": "The film's conduction edge less the substrate's.", "work_of_separation_J_per_m2": "The energy to part the interface into two relaxed slabs, with the film still strained.", "shortest_distance_across_A": "The shortest distance between an atom of the substrate and one of the film.", "interface_dipole_eV": "How far joining raises the film's levels against the substrate's, from where a common vacuum level puts them."}, "search": ["the learned potential PET-MAD, with D3's dispersion, relaxed 32 placings of 2 pairs of endings, and has a work of separation of 1.34 J/m² for this one", "Ga₂AsP ends, before relaxing and in one cell of its face, in GaP, GaAs at 2.0 Å", "AlGa₃N₄ ends, before relaxing and in one cell of its face, in AlGa₃N₄, AlGa₃N₄ at 1.6 Å", "Ga₂AsP's indices are on its ordered cell's axes, and its (100) is the (110) face of its parent zincblende", "AlGa₃N₄'s indices are on its ordered cell's axes, and its (010) is the (11-20) face of its parent wurtzite"], "other_endings": ["in the same DFT with Ga₂AsP ending in GaAs, GaP at 2.0 Å, which ranks 0.29 J/m² behind: valence offset −1.29 eV, conduction offset +0.68 eV, dipole −0.07 eV and work of separation 1.08 J/m², with a bare ionisation energy of 5.38 eV for Ga₂AsP and N–Ga nearest across (its joined cell's furthest atom, of Ga, moved 0.54 Å)"], "bonding": "shortest distance across 1.79 Å (N–P, the film's atom first); contacts within 1.17 times their covalent radii and 0.7 Å of both atoms' shortest: N–P 1.8 per nm² at 1.79–1.80 Å, N–Ga 3.7 per nm² at 1.92–2.02 Å, Ga–P 3.7 per nm² at 2.32–2.34 Å, Ga–Ga 1.8 per nm² at 2.32–2.45 Å", "structure": {"cell_A": [[0.0, 5.561, 0.0], [-19.561, 0.0, 0.0], [0.0, 0.0, 56.0]], "symbols": "Ga As Ga P Ga As Ga P Ga As Ga P Ga As Ga P Ga As Ga P Ga As Ga P Ga As Ga P Ga As Ga P Ga As Ga P Ga As Ga P Ga As Ga P Ga As Ga P Ga As Ga P Ga As Ga P Ga As Ga P Ga As Ga P Ga As Ga P Ga As Ga P Ga As Ga P Ga As Ga P Ga As Ga P Ga As Ga P Ga As Ga P Ga As Ga P Ga As Ga P Ga As Ga P Ga As Ga P Ga As Ga P Ga As Ga P Ga As Ga P Ga Ga Ga Al N N N N Ga Ga Ga Al N N N N Ga Ga Ga Al N N N N Ga Ga Ga Al N N N N Ga Ga Ga Al N N N N Ga Ga Ga Al N N N N Ga Ga Ga Al N N N N Ga Ga Ga Al N N N N Ga Ga Ga Al N N N N Ga Ga Ga Al N N N N Ga Ga Ga Al N N N N Ga Ga Ga Al N N N N Ga Ga Ga Al N N N N Ga Ga Ga Al N N N N Ga Ga Ga Al N N N N Ga Ga Ga Al N N N N Ga Ga Ga Al N N N N Ga Ga Ga Al N N N N Ga Ga Ga Al N N N N Ga Ga Ga Al N N N N Ga Ga Ga Al N N N N Ga Ga Ga Al N N N N Ga Ga Ga Al N N N N Ga Ga Ga Al N N N N", "substrate_atoms": 120, "positions_from_the_learned_potential_A": [[-13.69, 4.55, 8.15], [-15.65, 0.17, 7.41], [-15.64, 1.43, 9.53], [-13.69, 2.78, 9.68], [-13.69, 4.15, 11.63], [-15.65, 0.04, 11.57], [-15.65, 1.44, 13.56], [-13.69, 2.78, 13.56], [-13.69, 4.12, 15.51], [-15.65, 0.0, 15.51], [-15.65, 1.44, 17.47], [-13.69, 2.78, 17.47], [-13.69, 4.12, 19.43], [-15.65, 0.0, 19.43], [-15.65, 1.44, 21.38], [-13.69, 2.78, 21.38], [-13.69, 4.12, 23.34], [-15.65, 0.0, 23.34], [-15.67, 1.49, 25.24], [-13.66, 2.75, 25.21], [-13.66, 4.18, 27.04], [-15.61, 0.02, 27.12], [-15.57, 1.48, 29.03], [-13.64, 2.83, 28.91], [-9.78, 4.55, 8.15], [-11.74, 0.17, 7.41], [-11.73, 1.43, 9.53], [-9.78, 2.78, 9.68], [-9.78, 4.15, 11.63], [-11.73, 0.04, 11.57], [-11.74, 1.44, 13.56], [-9.78, 2.78, 13.56], [-9.78, 4.12, 15.51], [-11.74, 0.0, 15.51], [-11.74, 1.44, 17.47], [-9.78, 2.78, 17.47], [-9.78, 4.12, 19.43], [-11.74, 0.0, 19.43], [-11.74, 1.44, 21.38], [-9.78, 2.78, 21.38], [-9.78, 4.12, 23.34], [-11.74, 0.0, 23.34], [-11.69, 1.43, 25.29], [-9.76, 2.79, 25.33], [-9.77, 4.03, 27.34], [-11.66, 5.52, 27.24], [-12.03, 1.27, 29.22], [-9.91, 2.67, 29.42], [-5.87, 4.55, 8.15], [-7.82, 0.17, 7.41], [-7.82, 1.43, 9.53], [-5.86, 2.78, 9.68], [-5.86, 4.15, 11.63], [-7.82, 0.04, 11.57], [-7.82, 1.44, 13.56], [-5.87, 2.78, 13.56], [-5.87, 4.12, 15.51], [-7.82, 0.0, 15.51], [-7.82, 1.44, 17.47], [-5.87, 2.78, 17.47], [-5.87, 4.12, 19.43], [-7.82, 0.0, 19.43], [-7.82, 1.44, 21.38], [-5.87, 2.78, 21.38], [-5.87, 4.12, 23.34], [-7.82, 0.0, 23.34], [-7.84, 1.41, 25.32], [-5.91, 2.79, 25.37], [-5.86, 4.17, 27.33], [-7.85, 0.01, 27.34], [-7.76, 1.36, 29.37], [-6.14, 3.22, 29.55], [-1.96, 4.55, 8.15], [-3.91, 0.17, 7.41], [-3.91, 1.43, 9.53], [-1.95, 2.78, 9.68], [-1.95, 4.15, 11.63], [-3.91, 0.04, 11.57], [-3.91, 1.44, 13.56], [-1.96, 2.78, 13.56], [-1.96, 4.12, 15.51], [-3.91, 0.0, 15.51], [-3.91, 1.44, 17.47], [-1.96, 2.78, 17.47], [-1.96, 4.12, 19.43], [-3.91, 0.0, 19.43], [-3.91, 1.44, 21.38], [-1.96, 2.78, 21.38], [-1.96, 4.12, 23.34], [-3.91, 0.0, 23.34], [-3.95, 1.45, 25.32], [-1.95, 2.69, 25.19], [-1.92, 4.14, 27.0], [-3.88, 5.49, 27.21], [-3.53, 0.82, 29.45], [-2.37, 2.76, 28.9], [-17.61, 4.55, 8.15], [-19.56, 0.17, 7.41], [-19.55, 1.43, 9.53], [-17.6, 2.78, 9.68], [-17.6, 4.15, 11.63], [-19.56, 0.04, 11.57], [0.0, 1.44, 13.56], [-17.61, 2.78, 13.56], [-17.61, 4.12, 15.51], [0.0, 0.0, 15.51], [0.0, 1.44, 17.47], [-17.61, 2.78, 17.47], [-17.61, 4.12, 19.43], [0.0, 0.0, 19.43], [0.0, 1.44, 21.38], [-17.61, 2.78, 21.38], [-17.61, 4.12, 23.34], [0.0, 0.0, 23.34], [-19.56, 1.34, 25.39], [-17.65, 2.79, 25.27], [-17.66, 4.29, 27.12], [-0.07, 0.08, 27.5], [-0.16, 2.7, 29.43], [-17.47, 2.87, 28.95], [-8.18, 1.27, 48.33], [-10.65, 2.77, 48.32], [-13.07, 1.25, 48.32], [-5.73, 2.76, 48.3], [-9.99, 1.04, 48.48], [-12.45, 2.98, 48.59], [-5.1, 1.09, 48.52], [-7.48, 2.96, 48.55], [-3.21, 3.88, 46.98], [-5.64, 0.13, 46.96], [-8.08, 3.87, 46.98], [-10.52, 0.14, 46.95], [-5.12, 3.82, 46.91], [-7.55, 0.15, 46.93], [-10.0, 3.9, 46.93], [-12.39, 0.15, 46.93], [-8.1, 1.08, 45.32], [-10.53, 2.92, 45.31], [-12.97, 1.07, 45.31], [-5.64, 2.92, 45.31], [-10.02, 1.03, 45.33], [-12.45, 2.93, 45.35], [-5.11, 1.1, 45.33], [-7.51, 2.93, 45.34], [-3.2, 3.85, 43.74], [-5.64, 0.14, 43.74], [-8.08, 3.84, 43.74], [-10.52, 0.15, 43.74], [-5.13, 3.82, 43.74], [-7.55, 0.14, 43.74], [-10.0, 3.89, 43.74], [-12.39, 0.13, 43.74], [-8.09, 1.07, 42.14], [-10.53, 2.92, 42.15], [-12.97, 1.06, 42.14], [-5.63, 2.93, 42.14], [-10.02, 1.04, 42.15], [-12.44, 2.92, 42.14], [-5.11, 1.11, 42.15], [-7.5, 2.91, 42.14], [-3.2, 3.85, 40.55], [-5.64, 0.14, 40.55], [-8.08, 3.84, 40.55], [-10.52, 0.15, 40.55], [-5.13, 3.82, 40.55], [-7.55, 0.14, 40.55], [-10.0, 3.89, 40.55], [-12.39, 0.13, 40.55], [-8.09, 1.07, 38.95], [-10.53, 2.92, 38.95], [-12.97, 1.06, 38.95], [-5.63, 2.93, 38.95], [-10.02, 1.04, 38.95], [-12.44, 2.92, 38.95], [-5.11, 1.11, 38.95], [-7.5, 2.91, 38.95], [-3.2, 3.85, 37.36], [-5.64, 0.14, 37.36], [-8.08, 3.84, 37.36], [-10.52, 0.15, 37.36], [-5.13, 3.82, 37.36], [-7.55, 0.14, 37.36], [-10.0, 3.89, 37.36], [-12.39, 0.13, 37.36], [-8.08, 1.08, 35.76], [-10.51, 2.92, 35.75], [-12.96, 1.08, 35.75], [-5.64, 2.92, 35.77], [-10.01, 1.03, 35.74], [-12.42, 2.94, 35.72], [-5.13, 1.11, 35.76], [-7.51, 2.93, 35.74], [-3.2, 3.83, 34.16], [-5.6, 0.13, 34.16], [-8.05, 3.87, 34.15], [-10.53, 0.13, 34.17], [-5.13, 3.8, 34.16], [-7.53, 0.17, 34.14], [-9.99, 3.87, 34.08], [-12.39, 0.18, 34.07], [-8.01, 1.14, 32.57], [-10.56, 2.85, 32.53], [-13.06, 1.13, 32.48], [-5.55, 2.88, 32.58], [-9.96, 0.99, 32.53], [-12.46, 3.0, 32.4], [-5.03, 1.07, 32.58], [-7.44, 2.98, 32.54], [-3.04, 3.81, 30.87], [-5.45, 0.26, 30.86], [-7.85, 4.01, 30.95], [-10.59, 5.45, 31.2], [-5.09, 3.71, 30.9], [-7.44, 0.3, 30.94], [-9.83, 3.79, 30.79], [-12.34, 0.17, 30.85], [-17.96, 1.27, 48.33], [-0.87, 2.77, 48.32], [-3.29, 1.25, 48.32], [-15.51, 2.76, 48.3], [-0.21, 1.04, 48.48], [-2.67, 2.98, 48.59], [-14.88, 1.09, 48.52], [-17.26, 2.96, 48.55], [-12.99, 3.88, 46.98], [-15.42, 0.13, 46.96], [-17.86, 3.87, 46.98], [-0.74, 0.14, 46.95], [-14.9, 3.82, 46.91], [-17.33, 0.15, 46.93], [-0.21, 3.9, 46.93], [-2.6, 0.15, 46.93], [-17.88, 1.08, 45.32], [-0.75, 2.92, 45.31], [-3.19, 1.07, 45.31], [-15.42, 2.92, 45.31], [-0.24, 1.03, 45.33], [-2.66, 2.93, 45.35], [-14.89, 1.1, 45.33], [-17.29, 2.93, 45.34], [-12.98, 3.85, 43.74], [-15.42, 0.14, 43.74], [-17.86, 3.84, 43.74], [-0.74, 0.15, 43.74], [-14.91, 3.82, 43.74], [-17.33, 0.14, 43.74], [-0.22, 3.89, 43.74], [-2.61, 0.13, 43.74], [-17.87, 1.07, 42.14], [-0.75, 2.92, 42.15], [-3.19, 1.06, 42.14], [-15.42, 2.93, 42.14], [-0.24, 1.04, 42.15], [-2.66, 2.92, 42.14], [-14.89, 1.11, 42.15], [-17.28, 2.91, 42.14], [-12.98, 3.85, 40.55], [-15.42, 0.14, 40.55], [-17.86, 3.84, 40.55], [-0.74, 0.15, 40.55], [-14.91, 3.82, 40.55], [-17.33, 0.14, 40.55], [-0.22, 3.89, 40.55], [-2.61, 0.13, 40.55], [-17.87, 1.07, 38.95], [-0.75, 2.92, 38.95], [-3.19, 1.06, 38.95], [-15.42, 2.93, 38.95], [-0.24, 1.04, 38.95], [-2.66, 2.92, 38.95], [-14.89, 1.11, 38.95], [-17.28, 2.91, 38.95], [-12.98, 3.85, 37.36], [-15.42, 0.14, 37.36], [-17.86, 3.84, 37.36], [-0.74, 0.15, 37.36], [-14.91, 3.82, 37.36], [-17.33, 0.14, 37.36], [-0.22, 3.89, 37.36], [-2.61, 0.13, 37.36], [-17.88, 1.08, 35.8], [-0.77, 2.9, 35.8], [-3.21, 1.05, 35.77], [-15.41, 2.93, 35.8], [-0.25, 1.04, 35.8], [-2.68, 2.9, 35.76], [-14.87, 1.12, 35.78], [-17.28, 2.91, 35.79], [-12.98, 3.88, 34.12], [-15.41, 0.16, 34.19], [-17.89, 3.86, 34.24], [-0.79, 0.11, 34.26], [-14.89, 3.86, 34.27], [-17.33, 0.13, 34.25], [-0.25, 3.88, 34.22], [-2.65, 0.11, 34.18], [-17.94, 1.09, 32.73], [-0.76, 2.87, 32.65], [-3.08, 1.0, 32.52], [-15.48, 3.0, 32.72], [-0.31, 1.01, 32.72], [-2.68, 2.91, 32.53], [-14.95, 1.21, 32.62], [-17.33, 2.89, 32.71], [-13.37, 4.0, 30.9], [-15.78, 0.32, 31.04], [-17.66, 3.83, 31.07], [-0.36, 5.51, 31.17], [-15.18, 4.13, 31.33], [-17.81, 0.17, 31.08], [-0.1, 3.68, 31.06], [-2.35, 0.08, 30.9]], "relaxed_positions_A": [[-13.69, 4.55, 8.15], [-15.65, 0.17, 7.41], [-15.64, 1.43, 9.53], [-13.69, 2.78, 9.68], [-13.69, 4.15, 11.63], [-15.65, 0.04, 11.57], [-15.65, 1.44, 13.56], [-13.69, 2.78, 13.56], [-13.69, 4.12, 15.51], [-15.65, 0.0, 15.51], [-15.65, 1.44, 17.47], [-13.69, 2.78, 17.47], [-13.69, 4.12, 19.43], [-15.65, 0.0, 19.43], [-15.65, 1.44, 21.38], [-13.69, 2.78, 21.38], [-13.69, 4.12, 23.34], [-15.65, 0.0, 23.34], [-15.67, 1.49, 25.24], [-13.66, 2.75, 25.21], [-13.66, 4.19, 27.03], [-15.61, 0.04, 27.13], [-15.56, 1.49, 29.06], [-13.64, 2.86, 28.92], [-9.78, 4.55, 8.15], [-11.74, 0.17, 7.41], [-11.73, 1.43, 9.53], [-9.78, 2.78, 9.68], [-9.78, 4.15, 11.63], [-11.73, 0.04, 11.57], [-11.74, 1.44, 13.56], [-9.78, 2.78, 13.56], [-9.78, 4.12, 15.51], [-11.74, 0.0, 15.51], [-11.74, 1.44, 17.47], [-9.78, 2.78, 17.47], [-9.78, 4.12, 19.43], [-11.74, 0.0, 19.43], [-11.74, 1.44, 21.38], [-9.78, 2.78, 21.38], [-9.78, 4.12, 23.34], [-11.74, 0.0, 23.34], [-11.69, 1.44, 25.29], [-9.75, 2.78, 25.32], [-9.77, 4.02, 27.34], [-11.65, 5.53, 27.24], [-12.06, 1.28, 29.22], [-9.91, 2.65, 29.43], [-5.87, 4.55, 8.15], [-7.82, 0.17, 7.41], [-7.82, 1.43, 9.53], [-5.86, 2.78, 9.68], [-5.86, 4.15, 11.63], [-7.82, 0.04, 11.57], [-7.82, 1.44, 13.56], [-5.87, 2.78, 13.56], [-5.87, 4.12, 15.51], [-7.82, 0.0, 15.51], [-7.82, 1.44, 17.47], [-5.87, 2.78, 17.47], [-5.87, 4.12, 19.43], [-7.82, 0.0, 19.43], [-7.82, 1.44, 21.38], [-5.87, 2.78, 21.38], [-5.87, 4.12, 23.34], [-7.82, 0.0, 23.34], [-7.83, 1.41, 25.32], [-5.9, 2.78, 25.36], [-5.84, 4.15, 27.33], [-7.84, -0.01, 27.35], [-7.75, 1.36, 29.38], [-6.16, 3.22, 29.56], [-1.96, 4.55, 8.15], [-3.91, 0.17, 7.41], [-3.91, 1.43, 9.53], [-1.95, 2.78, 9.68], [-1.95, 4.15, 11.63], [-3.91, 0.04, 11.57], [-3.91, 1.44, 13.56], [-1.96, 2.78, 13.56], [-1.96, 4.12, 15.51], [-3.91, 0.0, 15.51], [-3.91, 1.44, 17.47], [-1.96, 2.78, 17.47], [-1.96, 4.12, 19.43], [-3.91, 0.0, 19.43], [-3.91, 1.44, 21.38], [-1.96, 2.78, 21.38], [-1.96, 4.12, 23.34], [-3.91, 0.0, 23.34], [-3.94, 1.45, 25.31], [-1.94, 2.7, 25.2], [-1.92, 4.14, 27.02], [-3.88, 5.5, 27.21], [-3.53, 0.81, 29.46], [-2.38, 2.76, 28.92], [-17.61, 4.55, 8.15], [-19.56, 0.17, 7.41], [-19.55, 1.43, 9.53], [-17.6, 2.78, 9.68], [-17.6, 4.15, 11.63], [-19.56, 0.04, 11.57], [0.0, 1.44, 13.56], [-17.61, 2.78, 13.56], [-17.61, 4.12, 15.51], [0.0, 0.0, 15.51], [0.0, 1.44, 17.47], [-17.61, 2.78, 17.47], [-17.61, 4.12, 19.43], [0.0, 0.0, 19.43], [0.0, 1.44, 21.38], [-17.61, 2.78, 21.38], [-17.61, 4.12, 23.34], [0.0, 0.0, 23.34], [-19.55, 1.35, 25.39], [-17.64, 2.8, 25.28], [-17.66, 4.29, 27.14], [-0.07, 0.1, 27.51], [-0.15, 2.61, 29.45], [-17.47, 2.86, 28.95], [-8.19, 1.28, 48.35], [-10.65, 2.77, 48.35], [-13.08, 1.25, 48.35], [-5.74, 2.76, 48.32], [-10.0, 1.05, 48.51], [-12.45, 2.98, 48.62], [-5.1, 1.09, 48.55], [-7.48, 2.97, 48.58], [-3.21, 3.88, 47.01], [-5.64, 0.13, 46.99], [-8.08, 3.87, 47.01], [-10.53, 0.14, 46.98], [-5.13, 3.82, 46.94], [-7.55, 0.15, 46.96], [-10.0, 3.9, 46.96], [-12.39, 0.15, 46.96], [-8.1, 1.08, 45.34], [-10.53, 2.92, 45.34], [-12.98, 1.08, 45.34], [-5.65, 2.92, 45.34], [-10.03, 1.04, 45.36], [-12.45, 2.94, 45.38], [-5.12, 1.11, 45.36], [-7.52, 2.93, 45.37], [-3.21, 3.85, 43.77], [-5.64, 0.15, 43.77], [-8.09, 3.84, 43.77], [-10.53, 0.15, 43.77], [-5.13, 3.82, 43.77], [-7.56, 0.14, 43.77], [-10.01, 3.89, 43.77], [-12.4, 0.13, 43.77], [-8.1, 1.07, 42.17], [-10.53, 2.93, 42.17], [-12.98, 1.06, 42.17], [-5.64, 2.93, 42.17], [-10.02, 1.04, 42.17], [-12.45, 2.92, 42.17], [-5.12, 1.11, 42.17], [-7.51, 2.91, 42.17], [-3.21, 3.85, 40.58], [-5.64, 0.15, 40.58], [-8.09, 3.84, 40.58], [-10.53, 0.15, 40.58], [-5.13, 3.82, 40.58], [-7.56, 0.14, 40.58], [-10.01, 3.89, 40.58], [-12.4, 0.13, 40.58], [-8.1, 1.07, 38.98], [-10.53, 2.93, 38.98], [-12.98, 1.06, 38.98], [-5.64, 2.93, 38.98], [-10.02, 1.04, 38.98], [-12.45, 2.92, 38.98], [-5.12, 1.11, 38.98], [-7.51, 2.91, 38.98], [-3.21, 3.85, 37.39], [-5.64, 0.15, 37.39], [-8.09, 3.84, 37.39], [-10.53, 0.15, 37.39], [-5.13, 3.82, 37.39], [-7.56, 0.14, 37.39], [-10.01, 3.89, 37.39], [-12.4, 0.13, 37.39], [-8.08, 1.08, 35.78], [-10.52, 2.93, 35.77], [-12.96, 1.08, 35.76], [-5.64, 2.93, 35.79], [-10.01, 1.03, 35.77], [-12.42, 2.95, 35.75], [-5.13, 1.11, 35.79], [-7.52, 2.93, 35.77], [-3.2, 3.83, 34.18], [-5.6, 0.14, 34.18], [-8.05, 3.88, 34.17], [-10.53, 0.14, 34.18], [-5.13, 3.81, 34.18], [-7.53, 0.18, 34.16], [-9.99, 3.87, 34.1], [-12.39, 0.19, 34.1], [-8.02, 1.15, 32.58], [-10.56, 2.87, 32.53], [-13.06, 1.14, 32.48], [-5.54, 2.89, 32.59], [-9.96, 1.0, 32.55], [-12.46, 3.01, 32.43], [-5.03, 1.07, 32.6], [-7.44, 2.99, 32.56], [-3.03, 3.82, 30.87], [-5.45, 0.27, 30.88], [-7.86, 4.01, 30.96], [-10.58, 5.49, 31.18], [-5.09, 3.73, 30.91], [-7.44, 0.31, 30.96], [-9.83, 3.8, 30.82], [-12.35, 0.19, 30.87], [-17.97, 1.28, 48.35], [-0.87, 2.77, 48.35], [-3.3, 1.25, 48.35], [-15.52, 2.76, 48.32], [-0.22, 1.05, 48.51], [-2.67, 2.98, 48.62], [-14.88, 1.09, 48.55], [-17.27, 2.97, 48.58], [-12.99, 3.88, 47.01], [-15.42, 0.13, 46.99], [-17.86, 3.87, 47.01], [-0.74, 0.14, 46.98], [-14.91, 3.82, 46.94], [-17.33, 0.15, 46.96], [-0.22, 3.9, 46.96], [-2.61, 0.15, 46.96], [-17.88, 1.08, 45.34], [-0.75, 2.92, 45.34], [-3.2, 1.08, 45.34], [-15.43, 2.92, 45.34], [-0.25, 1.04, 45.36], [-2.67, 2.94, 45.38], [-14.9, 1.11, 45.36], [-17.3, 2.93, 45.37], [-12.99, 3.85, 43.77], [-15.42, 0.15, 43.77], [-17.87, 3.84, 43.77], [-0.75, 0.15, 43.77], [-14.91, 3.82, 43.77], [-17.34, 0.14, 43.77], [-0.23, 3.89, 43.77], [-2.62, 0.13, 43.77], [-17.88, 1.07, 42.17], [-0.75, 2.93, 42.17], [-3.2, 1.06, 42.17], [-15.42, 2.93, 42.17], [-0.24, 1.04, 42.17], [-2.67, 2.92, 42.17], [-14.9, 1.11, 42.17], [-17.29, 2.91, 42.17], [-12.99, 3.85, 40.58], [-15.42, 0.15, 40.58], [-17.87, 3.84, 40.58], [-0.75, 0.15, 40.58], [-14.91, 3.82, 40.58], [-17.34, 0.14, 40.58], [-0.23, 3.89, 40.58], [-2.62, 0.13, 40.58], [-17.88, 1.07, 38.98], [-0.75, 2.93, 38.98], [-3.2, 1.06, 38.98], [-15.42, 2.93, 38.98], [-0.24, 1.04, 38.98], [-2.67, 2.92, 38.98], [-14.9, 1.11, 38.98], [-17.29, 2.91, 38.98], [-12.99, 3.85, 37.39], [-15.42, 0.15, 37.39], [-17.87, 3.84, 37.39], [-0.75, 0.15, 37.39], [-14.91, 3.82, 37.39], [-17.34, 0.14, 37.39], [-0.23, 3.89, 37.39], [-2.62, 0.13, 37.39], [-17.89, 1.08, 35.82], [-0.77, 2.91, 35.82], [-3.21, 1.06, 35.79], [-15.42, 2.93, 35.83], [-0.25, 1.04, 35.83], [-2.69, 2.91, 35.79], [-14.87, 1.13, 35.82], [-17.29, 2.91, 35.82], [-12.99, 3.89, 34.14], [-15.42, 0.17, 34.21], [-17.9, 3.87, 34.26], [-0.8, 0.11, 34.29], [-14.89, 3.86, 34.31], [-17.33, 0.13, 34.28], [-0.26, 3.88, 34.24], [-2.65, 0.11, 34.21], [-17.95, 1.1, 32.75], [-0.76, 2.87, 32.66], [-3.06, 1.01, 32.53], [-15.49, 3.01, 32.74], [-0.32, 1.01, 32.75], [-2.69, 2.92, 32.55], [-14.95, 1.22, 32.66], [-17.33, 2.89, 32.74], [-13.37, 4.02, 30.92], [-15.79, 0.33, 31.06], [-17.66, 3.82, 31.08], [-0.34, 5.5, 31.19], [-15.17, 4.14, 31.37], [-17.84, 0.16, 31.12], [-0.1, 3.65, 31.06], [-2.34, 0.09, 30.93]], "largest_force_eV_per_A": 0.077}, "notes_on_the_results": {"warnings": ["The joined cell has rearranged, moving an atom of Ga in Ga₂AsP by 1.2 Å, and another search could end elsewhere."]}, "run_times": ["structure search with the learned potential PET-MAD and D3 (312 atoms): 886 s on 16 vCPUs (AMD EPYC).", "r²SCAN+rVV10 potentials and edges of a bulk crystal in our DFT code, 2 runs (4 to 8 atoms): 7 to 8 s each on 16 vCPUs (Intel Xeon).", "HSE06 band edges of a bulk crystal in our DFT code, 2 runs (4 to 8 atoms): 6 to 14 s each on 16 vCPUs (AMD EPYC, Intel Xeon).", "r²SCAN+rVV10 relaxation of a slab in our DFT code, 3 runs (312 atoms): 743 to 4,012 s each on 60 vCPUs (AMD EPYC, Intel Xeon).", "r²SCAN+rVV10 single point of a slab in our DFT code, 2 runs (312 atoms): 336 to 647 s each on 60 vCPUs (AMD EPYC, Intel Xeon).", "r²SCAN+rVV10 relaxation of a slab in our DFT code, 3 runs (120 to 192 atoms): 111 to 420 s each on 16 vCPUs (AMD EPYC, Intel Xeon).", "r²SCAN+rVV10 single point of a slab in our DFT code, 3 runs (120 to 192 atoms): 115 to 211 s each on 16 vCPUs (AMD EPYC, Intel Xeon)."]}